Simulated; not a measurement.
{"property": "local vibrational modes of a defect", "host": "4H-SiC", "formula": "SiC", "defect": "S on a site of C paired with a vacancy of Si", "symbol": "S_C–v_Si", "charge": "-1", "space_group_of_the_host": "P6_3mc", "series": ["Local modes of S on a site of C paired with another defect, in 4H-SiC", "Local modes of S_C–v_Si in 4H-SiC, by charge", "Local modes of S_C–v_Si(-1) across hosts"], "method": "Every value is calculated by DFT, and not measured, in the plane-wave PAW program VASP 6.6.1, and is in the meta-GGA r²SCAN unless it's under another method's name. The cell has 96 sites, on the lattice of r²SCAN in our DFT code, with one mean-value k-point, a cutoff of 500 eV and the PAW files C_GW_new, S_GW and Si. Its charge has a uniform background, and its forces no correction for that. Each run began with a rough one in PBEsol, from neutral atoms, whose mismatch in charge can set off a BRMIX warning there. The form and spin that it starts from were the lowest at this charge in HSE06, in a search of many sites, shapes and spins in our DFT code, on an earlier build, in which this charge is stable for some Fermi levels. That leaves out states whose carrier spreads into the host's bands. Such a search misses a lower form in about 4% of cases. r²SCAN relaxed that start, and moved the light atom (S#1) by ±0.02 Å along three axes. The other force constants began as the perfect supercell's in r²SCAN, with guessed springs for new bonds. Those that a local mode needs were then calculated, by further moves along it, until at least 95% of it lay along calculated moves. That analysis is by our own code. To compare methods, the screened hybrid HSE06 and the GGAs PBEsol and RPBE were each set to relax the defect in that cell, and to move one light atom there along its stiffest axis. All keep that one lattice. Each method's own would change its values. There is no dispersion term, spin–orbit coupling, temperature or zero-point expansion of the lattice.", "lab_check": "For modes of heavier atoms, r²SCAN passed a check against 45 measured lines in semiconductors, with none in an oxide. It found no mode for one. Its harmonic values of the rest were 2.0% off on average and 9% at worst, and its changes between defects in one host were 8% off, with the right sign in 269 of the 270 that were over 3%. HSE06 was about 2% off, and PBEsol and RPBE 3 to 4% too low. Over both H and heavier atoms, 45 isotope shifts were 4.6% off. Most of the measured lines were read in abstracts, reviews and tables, and no mode in a gap of the host's bands was among them.", "known_error": "In 95 defects in oxides, nitrides and other crystals with wide gaps, a cell of about twice this size changed local modes by 0.5% on average and 2.6% at most, but for one that relaxed otherwise. A 2×2×2 k-mesh changed those of about 120 defects by 0.2% on average and 3% at most. Harder PAW files at 950 eV changed 115 defects' modes by 0.5% on average and 7% at most. Moving every atom changed three defects' by at most 0.2%. A mode near a band's edge can count as local in one cell and not in another, and one can be missed if it's weakly localised, above all in a gap, or if it lies mostly on a displaced neighbour. Under 1,000 cm⁻¹ HSE06's values, which come from its forces, are now and then rough. ", "definitions": "A local mode here lies outside the perfect crystal's phonon bands (over 1% above their top, or in a gap and 2.5% clear of them), and has at least 30% of its kinetic energy on the light atoms and their neighbours. The defect's other atoms may have modes of their own, which are given apart, and only where they were calculated and lie over 2% above the bands. The point group is that of the atoms within about 3 Å of the defect, to 0.05 Å. Modes that it makes degenerate are given as one, at their mean, since the cell's shape and its k-points can split them, and can lower the point group too. Wavenumbers are harmonic unless they're called anharmonic, and are for each element's commonest isotope. Whether a mode shows in infrared absorption or Raman scattering isn't calculated. A light atom's force constants and own wavenumbers are with every other atom held, along its three principal axes, and aren't lines of a spectrum. Its quartiles are those of the wavenumbers among which its kinetic energy along that axis is shared once all atoms move. Inside the host's bands these are rough, since they rest mostly on the perfect crystal's force constants, and are no sharp lines. A small v is a vacancy.", "structure_in_r²SCAN": {"shape": "One S lies 0.31 Å from a 4-fold site of C, with 3 Si at 2.16 to 2.18 Å. A 4-fold site of Si is empty, 1.57 Å from the S.", "point_group": "C1, but within 0.15 Å of Cs", "atoms_Å": {"S#1": "0.000 0.000 0.000", "Si#2": "-1.916 -0.817 0.589", "Si#3": "-0.226 2.081 0.585", "Si#4": "-0.228 0.141 -2.164", "C#5": "1.289 -2.711 -0.184"}, "largest_force_left_eV/Å": 0.01}, "electrons_in_r²SCAN": {"net_spin_μB": 1, "moments_in_the_atoms'_spheres_μB": {"C#5": 0.38}, "least_gap_within_one_spin_at_the_k_point_eV": 0.53, "energies_of_other_net_spins_above_it_unrelaxed_eV": {"3 μB": 1.87}}, "top_of_the_host's_phonon_bands_in_r²SCAN": "956 cm⁻¹, from the force constants of a perfect cell of 160 sites. Those lack the long-range field of the longest longitudinal optical waves, which may lie higher, or in a gap. Without that field a gap among the optical bands can also close, and a mode in it then isn't listed.", "local_modes": "In r²SCAN none was found about S#1, whose motion is shared among the host's own modes, or only weakly localised.", "light_atoms_in_r²SCAN": [{"atom": "S#1", "neighbours_Å": {"Si#2": 2.165, "Si#3": 2.174, "Si#4": 2.18}, "principal_axes": [{"axis": "0.50 0.19 -0.84", "force_constant_eV/Å²": 19.1, "own_wavenumber_cm⁻¹": 403, "quartiles_cm⁻¹": [260, 390, 500]}, {"axis": "-0.35 -0.85 -0.40", "force_constant_eV/Å²": 18.4, "own_wavenumber_cm⁻¹": 395, "quartiles_cm⁻¹": [260, 390, 490]}, {"axis": "0.79 -0.50 0.36", "force_constant_eV/Å²": 11.2, "own_wavenumber_cm⁻¹": 309, "quartiles_cm⁻¹": [200, 220, 320]}]}], "own_wavenumber_of_S#1_along_its_stiffest_axis": {"by_method_cm⁻¹": {"r²SCAN": 403, "HSE06": 404, "PBEsol": 378, "RPBE": 387}, "methods'_range_as_%_of_their_mean": 6.6}, "bonds_by_method_Å": {"mean from S#1 to Si#2, Si#3 and Si#4": {"r²SCAN": 2.173, "HSE06": 2.174, "PBEsol": 2.19, "RPBE": 2.186}}, "host_crystal": {"primitive_cell_Å": ["3.0779 0.0000 0.0000", "-1.5390 2.6655 0.0000", "0.0000 0.0000 10.0772"], "supercell_matrices": {"96 sites": [[4, 2, 0], [-2, 2, 0], [1, 2, 1]]}}, "run_times": ["r²SCAN relaxation, force constants and local modes, in VASP, in the small cell (95 atoms): 993 s on 16 vCPUs (Intel Xeon).", "HSE06 relaxation and displacements, in VASP, in the small cell (95 atoms): 1,333 s on 32 vCPUs (Intel Xeon).", "PBEsol relaxation and displacements, in VASP, in the small cell (95 atoms): 446 s on 16 vCPUs (AMD EPYC).", "RPBE relaxation and displacements, in VASP, in the small cell (95 atoms): 400 s on 16 vCPUs (Intel Xeon).", "r²SCAN single point at another spin, in VASP, in the small cell (95 atoms): 94 s on 16 vCPUs (AMD EPYC)."]}